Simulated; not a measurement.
{"formula": "Pt2VSe3", "space_group": "P2_1/m", "property": "orbital make-up of the electronic states", "method": {"name": "r²SCAN+rVV10, with Löwdin's projections of the states", "program": "our DFT code", "known_error": "In our tests on 61 crystals, our DFT code and VASP agreed within 0.05 eV on a centre and 1 point on a share nine times in ten, but another choice of orbitals often changes a share by 10 to 60% of itself, and typically moves a centre by 0.1 eV, or by 0.3 for an early metal's d and 0.7 for a metal's p."}, "notes": ["Our DFT code projects the states on free atoms' orbitals, made orthogonal by Löwdin's method, and our own script averages over energy, so counts and shares are approximate.", "A shell's centre is the mean energy of the middle 80% of its filled states, over all its element's atoms, and its marks are the means around their 10% and 90% points. Its count includes its share of the bonds, so a formally empty shell has one too.", "Energies are from the Fermi level, and states are counted down to −12 eV, or −17 for V 3d and Se 4p. A shell may have gaps between its marks, so its centre is a mean and needn't be a level. Weight in a distant band can pull a mark far out, and the centre too.", "Densities of states are of both spins, and are converged to about 5%, except beside narrow peaks and in dips. Those at the Fermi level are averaged over about 0.1 eV, so beside a steep edge they take in its tail.", "The rest of the states lies in shells that aren't named, such as most elements' outer s, or in no orbital, as between the atoms. Most metals' empty p shells aren't projected on, so their neighbours' counts and shares take in part of that weight.", "These states are calculated without spin–orbit coupling, which would split Pt 5d and Se 4p.", "The remaining notes are on the crystal's structure and ground state.", "Without a U, r²SCAN+rVV10 can turn an insulating sulfide or selenide with moments into a metal, as r²SCAN did GaV₄S₈ in our tests, though most such metals had no gap in HSE06 either.", "r²SCAN+rVV10 can give a metal moments that are too large, or that the real one lacks, and can choose the wrong order."], "caution": "The crystal's structure or ground state is in some doubt; see the notes after the results.", "structure": {"cell": {"a": 7.205, "b": 3.577, "c": 10.526, "beta": 112.66}, "sites": [["Pt", "2e", 0.0767, 0.25, 0.4389], ["Pt", "2e", 0.5032, 0.25, 0.0948], ["V", "2e", 0.2641, 0.25, 0.705], ["Se", "2e", 0.6302, 0.25, 0.8089], ["Se", "2e", 0.674, 0.25, 0.4752], ["Se", "2e", 0.8788, 0.25, 0.1829]], "relaxed_in": "r²SCAN+rVV10", "starting_structure": "a guess, made by putting other elements into a known structure and scaling its cell"}, "values": {"filled_shells": {"Pt 5d": {"electrons_per_atom": 8.8, "centre_eV": -3.65, "lower_mark_eV": -5.9, "upper_mark_eV": -1.1}, "V 3d": {"electrons_per_atom": 3.8, "centre_eV": -2.12, "lower_mark_eV": -5.5, "upper_mark_eV": -0.4}, "Se 4p": {"electrons_per_atom": 4.3, "centre_eV": -3.79, "lower_mark_eV": -6.4, "upper_mark_eV": -0.9}}, "states_at_the_fermi_level_per_eV_per_atom": 0.48, "mean_states_per_eV_per_atom_in_ranges_from_the_fermi_level": {"−1.5 to 0 eV": 0.7, "−0.3 to 0 eV": 0.73, "0 to 0.3 eV": 0.4, "0 to 1.5 eV": 0.58}, "shares_at_the_fermi_level_percent": {"Se 4p": 36, "Pt 5d": 29, "V 3d": 28, "the rest": 7}, "states_at_the_fermi_level_per_eV_per_atom_of_its_element": {"Pt 5d": 0.42, "V 3d": 0.81, "Se 4p": 0.34}}, "ground_state": {"method": "r²SCAN+rVV10", "program": "our DFT code", "energy_above_hull_meV_per_atom": 258, "magnetic_order": "antiferromagnetic"}, "notes_on_the_results": {"notes": ["Within 1.5 eV of the Fermi level the density of states, per eV and atom and averaged over about 0.1 eV, is highest (1.06) at +1.05 eV. Within 1.5 eV of the Fermi level it is lowest (0.34) at +0.60 eV.", "The remaining notes are on the crystal's structure and ground state.", "The crystal's relaxation moved far from the starting structure."]}, "run_times": {"this_property": ["Our DFT code, r²SCAN+rVV10 single point with density of states (24 atoms, 120 k-points, 630-point k-mesh for the density of states, spin-polarised): 3.7 min on 16 vCPUs (Intel Xeon)."]}}